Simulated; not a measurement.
{"series": "Local modes of N on a site of S paired with another defect, in bulk 2H-WS₂", "what_changes": "the partner, with the pair's charge", "about": "These values are gathered from the members' own records, and the series may have further members that aren't given here. A pair of members is compared in the methods that have both. The methods disagree on it if two put it in opposite orders, each by more than any stated margin, and it's otherwise too close to tell if one is within that margin. Signs are counted likewise. A percentage is null where the mean size is within the margin. Agreement between methods doesn't show that they're right.", "quantities": [{"quantity": "the harmonic wavenumber of the highest local vibrational mode of the defect's light atoms and their neighbours, in cm⁻¹", "methods_and_checks": ["Plane-wave PAW DFT in VASP, by finite displacements, in cells of 64 to 224 sites. Each method relaxes the defect itself, on one fixed lattice. A mode counts as local only outside the host's phonon bands, so a defect with none may still vibrate faster than one whose mode lies in a gap between them. Another method's value is for the mode that is highest in r²SCAN, though it may not be that method's own highest. It's r²SCAN's value times their ratio, which may be from a smaller cell or fewer k-points. A small v is a vacancy. For modes of heavier atoms, r²SCAN passed a check against 45 measured lines in semiconductors, with none in an oxide. It found no mode for one. Its harmonic values of the rest were 2.0% off on average and 9% at worst, and its changes between defects in one host were 8% off, with the right sign in 269 of the 270 that were over 3%. HSE06 was about 2% off, and PBEsol and RPBE 3 to 4% too low."], "members": [{"member": "N_S–v_S(+1)", "note": "In r²SCAN it lies 66% above the host's phonon bands. The light atom with the largest share is N (96%), which is nearest to W at 1.94 Å and W at 1.94 Å.", "r²SCAN": 745.0, "HSE06": 757.0, "PBEsol": 727.0, "RPBE": 719.0}, {"member": "N_S–v_S(-1)", "note": "In r²SCAN it lies 37% above the host's phonon bands. The light atom with the largest share is N (93%), which is nearest to W at 1.99 Å and W at 2.02 Å.", "r²SCAN": 617.0, "HSE06": 625.0, "PBEsol": 607.0, "RPBE": 597.0}, {"member": "N_S–v_W(0)", "note": "In r²SCAN it lies 50% above the host's phonon bands. The light atom with the largest share is N (80%), which is nearest to S at 1.81 Å and W at 2.02 Å.", "r²SCAN": 675.0, "HSE06": 704.0, "PBEsol": 673.0, "RPBE": 653.0}, {"member": "N_S–N_S(0)", "note": "In r²SCAN it lies 40% above the host's phonon bands. The light atom with the largest share is N (47%), which is nearest to W at 2.01 Å and W at 2.01 Å.", "r²SCAN": 629.0, "HSE06": 641.0, "PBEsol": 616.0, "RPBE": 608.0}, {"member": "Cl_S–N_S(0)", "note": "In r²SCAN it lies 40% above the host's phonon bands. The light atom with the largest share is N (96%), which is nearest to W at 2.00 Å and W at 2.00 Å.", "r²SCAN": 628.0, "HSE06": 631.0, "PBEsol": 622.0, "RPBE": 611.0}, {"member": "N_S–Nb_W(0)", "note": "In r²SCAN it lies 41% above the host's phonon bands. The light atom with the largest share is N (92%), which is nearest to W at 1.99 Å and W at 1.99 Å.", "r²SCAN": 634.0, "HSE06": 646.0, "PBEsol": 622.0, "RPBE": 614.0}, {"member": "N_S–Ta_W(-1)", "note": "In r²SCAN it lies 38% above the host's phonon bands. The light atom with the largest share is N (92%), which is nearest to W at 2.01 Å and W at 2.01 Å.", "r²SCAN": 618.0, "HSE06": 627.0, "PBEsol": 606.0, "RPBE": 598.0}, {"member": "N_S–Ta_W(0)", "note": "In r²SCAN it lies 41% above the host's phonon bands. The light atom with the largest share is N (93%), which is nearest to W at 1.99 Å and W at 1.99 Å.", "r²SCAN": 633.0, "HSE06": 645.0, "PBEsol": 621.0, "RPBE": 614.0}], "agreement": {"margin": 10.0, "all methods": {"on_each_member's_sign": {"agree": 8, "disagree": 0}, "on_each_pair's_order": {"agree": 17, "disagree": 0, "too_close_to_tell": 11}}, "HSE06 against r²SCAN": {"on_each_member's_sign": {"agree": 8, "disagree": 0}, "on_each_pair's_order": {"agree": 19, "disagree": 0, "too_close_to_tell": 9}, "mean_difference": 12.1, "mean_absolute_difference_as_percent_of_the_mean_size": 1.9, "mean_absolute_difference_in_changes_between_members_as_percent_of_their_mean_size": 17.5}, "PBEsol against r²SCAN": {"on_each_member's_sign": {"agree": 8, "disagree": 0}, "on_each_pair's_order": {"agree": 18, "disagree": 0, "too_close_to_tell": 10}, "mean_difference": -10.6, "mean_absolute_difference_as_percent_of_the_mean_size": 1.6, "mean_absolute_difference_in_changes_between_members_as_percent_of_their_mean_size": 12.7}, "RPBE against r²SCAN": {"on_each_member's_sign": {"agree": 8, "disagree": 0}, "on_each_pair's_order": {"agree": 19, "disagree": 0, "too_close_to_tell": 9}, "mean_difference": -20.6, "mean_absolute_difference_as_percent_of_the_mean_size": 3.2, "mean_absolute_difference_in_changes_between_members_as_percent_of_their_mean_size": 6.7}}}]}